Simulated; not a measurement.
{"property": "nucleation of a metal on a surface: a small cluster, flat against heaped", "metal": "Bi", "atoms": 3, "substrate": "monolayer MoS₂", "series": ["Bi clusters on monolayer MoS₂, by the number of atoms", "Clusters of 3 atoms on monolayer MoS₂, by the metal", "Clusters of 3 Bi atoms, by the substrate"], "slab": "It's one free-standing layer. Its cell has 48 atoms.", "method": "Plane-wave PAW DFT, with a dipole correction, a 2×2 k-mesh and 0.03 eV of Gaussian smearing, from which the energies are extrapolated to none. r²SCAN+rVV10 (cutoff 450 eV) chose the structures. PBEsol (420 eV) and rev-vdW-DF2 (420 eV) relaxed those again wherever they give a value, with no wider search. Each of these has its own lattice constant. In the DFT code each final energy had a search for lower electronic states with collinear spins, which doesn't try every magnetic order. There is no spin–orbit, zero-point or thermal term, and no vibrations were calculated. The free atom is in each method's lowest state, which needn't be the real atom's.", "search": "The learned potentials PET-MAD-S v1.6.0 and PET-OMat-S v1.0.0 (with D3) and a third one relaxed 370 random, grown and altered starts, and any that split or came within 4.3 Å of its periodic image was dropped. r²SCAN+rVV10 at 450 eV on a 1×1 k-mesh shifted off Γ began to relax 8 of their low structures, and went on with 4, of which 2 had the full settings. A potential also chose some of the relaxations' steps, but every structure here ends on DFT's own forces (at most 0.06 eV/Å, or 0.08 in the other relaxed methods).", "definitions": "A cluster is heaped if an atom sits on top of others, or stands over 1.2 Å above one and clearly further from the slab, so an upright one counts. Any other is called flat, and can be tilted, puckered or even three-dimensional. Either may be a saddle. One under which a bond of the slab has parted counts apart, as reacted. Reactions, alloying and defects weren't searched for. But for their difference, the energies are of the lower of flat and heaped, and a positive binding is a gain.", "known_errors": "This method missed our own marks against measurements. In r²SCAN+rVV10, dimers' binding on metals had a median error of 47% (0.09 eV; always guessing the measured median gives 34%), too strong in 6 of 14, with the right sign in 10 of 11 changes over 0.1 eV. Lone atoms' binding, nearly all on metals, had a median error of 26% (0.53 eV; always guessing the measured median gives 15%), too strong in 21 of 26, with the right sign in 48 of 62 changes over 0.1 eV. Whether the flat cluster of six is the lower gave the observed wetting in 50 of 59 pairs, and wrongly said 'wets' in 9 and 'does not wet' in 0, while guessing that metals alone are wetted gets 50. No nitride, silica or passivated face was among these. A search of twice the effort from another seed, on 25 random pairs of this sort, ended over 0.1 eV lower for 8 of 129 structures and as much higher for 1 (by at most 1.2 eV, or 11% of that one's binding against free atoms). It found 6 forms that the first hadn't, and missed 3. With a denser mesh (and a metal one layer thicker) or a wider sheet, the binding per atom of 12 clusters of four against free atoms moved by at most 0.09 eV (2%). Heaped less flat moved by at most 0.11 eV (10% of its mean size), but for one case whose new search missed the lowest heap, by 2.0 eV.", "energies_eV": {"heaped less flat, for the whole cluster (positive if flat is lower)": {"r²SCAN+rVV10": 1.17, "PBEsol": 1.12, "rev-vdW-DF2": 1.11}, "binding per atom, against lone adatoms": {"r²SCAN+rVV10": 1.37, "PBEsol": 1.69, "rev-vdW-DF2": 1.6}, "binding of the last atom, against a lone adatom": {"r²SCAN+rVV10": 2.08, "PBEsol": 2.44, "rev-vdW-DF2": 2.22}, "binding per atom, against free atoms": {"r²SCAN+rVV10": 1.69, "PBEsol": 2.03, "rev-vdW-DF2": 2.01}}, "agreement_on_the_sign": {"heaped less flat, for the whole cluster (positive if flat is lower)": "all 3 methods agree", "binding per atom, against lone adatoms": "all 3 methods agree"}, "structures_in_r²SCAN+rVV10": {"surface_cell_ang": [[12.69, 0.0], [6.34, 10.99]], "flat": {"shape": "planar", "raised_atoms": 0, "distances_between_neighbours_ang": [2.87, 2.87, 2.99], "each_atom's_nearest_in_the_slab_ang": ["S 3.27", "S 3.34", "S 3.37"], "heights_over_the_clean_slab's_highest_atom_but_H_ang": [3.25, 3.33, 3.35], "largest_move_of_a_slab_atom_but_H_ang": 0.02, "bader_charge_e": 0.3, "atoms'_Hirshfeld_moments_muB": [-0.3, 0.5, 0.5], "moment_of_the_cell_muB": 1.0, "highest_filled_and_lowest_empty_level_on_the_mesh_from_the_vacuum_eV": [-4.28, -3.88], "binding_within_the_cluster_lifted_off_and_frozen_eV": 4.39, "binding_of_that_frozen_cluster_to_the_slab_eV": 0.68, "distance_to_its_periodic_image_ang": 9.7, "atoms_from_its_middle_ang": ["Bi 1.45 0.74 -0.06", "Bi -1.41 0.96 0.02", "Bi -0.05 -1.70 0.04"], "nearest_slab_atoms_ang": ["S 1.66 0.74 -3.33", "S -1.53 0.73 -3.31", "S 0.06 -2.02 -3.31"]}, "heaped": {"shape": "planar", "raised_atoms": 1, "distances_between_neighbours_ang": [2.82, 2.82], "each_atom's_nearest_in_the_slab_ang": ["S 2.75", "S 4.37", "S 2.75"], "heights_over_the_clean_slab's_highest_atom_but_H_ang": [2.63, 4.07, 2.63], "largest_move_of_a_slab_atom_but_H_ang": 0.02, "bader_charge_e": 0.42, "atoms'_Hirshfeld_moments_muB": [0.3, -0.1, 0.3], "moment_of_the_cell_muB": 1.0, "highest_filled_and_lowest_empty_level_on_the_mesh_from_the_vacuum_eV": [-4.41, -4.07], "binding_within_the_cluster_lifted_off_and_frozen_eV": 3.34, "binding_of_that_frozen_cluster_to_the_slab_eV": 0.56, "distance_to_its_periodic_image_ang": 7.9, "atoms_from_its_middle_ang": ["Bi -1.18 2.11 -0.48", "Bi -0.06 -0.03 0.96", "Bi 1.24 -2.08 -0.48"], "nearest_slab_atoms_ang": ["S 0.89 -1.34 -3.11", "S -0.71 1.44 -3.10"]}}, "lone_adatom": {"binding_against_the_free_atom_eV": {"r²SCAN+rVV10": 0.32, "PBEsol": 0.33, "rev-vdW-DF2": 0.42}, "in_r²SCAN+rVV10": {"each_atom's_nearest_in_the_slab_ang": ["S 3.49"], "heights_over_the_clean_slab's_highest_atom_but_H_ang": [2.97], "largest_move_of_a_slab_atom_but_H_ang": 0.01, "bader_charge_e": 0.16, "atoms'_Hirshfeld_moments_muB": [2.6], "moment_of_the_cell_muB": 3.0, "highest_filled_and_lowest_empty_level_on_the_mesh_from_the_vacuum_eV": [-5.26, -4.05]}}, "free_atom's_unpaired_electrons": {"r²SCAN+rVV10": 3.0, "PBEsol": 3.0, "rev-vdW-DF2": 3.0, "HSE06+D3(BJ)": 3.0}, "clean_slab_in_r²SCAN+rVV10": {"band_edges_from_the_vacuum_on_a_3x3_mesh_through_Gamma_eV": [-6.16, -4.39]}, "other_runs": "Those of the lone adatom, the clean slab and the other references are in this pair's record of two atoms, and each smaller cluster's in its own.", "run_times": ["relaxations with a learned potential, and not DFT, 3 runs (51 atoms): 1 to 9 s each on one shared H100.", "search for a cluster's structures on the learned potential PET-MAD-S v1.6.0 (51 atoms): 143 s on 8 vCPUs (Intel Xeon).", "search for a cluster's structures on the learned potential PET-OMat-S v1.0.0 (51 atoms): 246 s on 8 vCPUs (AMD EPYC).", "r²SCAN+rVV10 points of a first look at a cluster, in the DFT code, 2 runs (51 atoms): 63 to 153 s each on 8 vCPUs (AMD EPYC, AMD EPYC 9755).", "r²SCAN+rVV10 points of a first look at a cluster (first steps chosen on PET-MAD-S v1.6.0, corrected to them), in the DFT code, 2 runs (51 atoms): 125 to 362 s each on 8 vCPUs (AMD EPYC, AMD EPYC 9755).", "r²SCAN+rVV10 points of a first look at a cluster (first steps chosen on PET-OMat-S v1.0.0, corrected to them), in the DFT code, 4 runs (51 atoms): 97 to 223 s each on 8 vCPUs (AMD EPYC, Intel Xeon).", "r²SCAN+rVV10 points that relax a cluster (first steps chosen on PET-MAD-S v1.6.0, corrected to them), in the DFT code (51 atoms): 87 s on 8 vCPUs (Intel Xeon).", "r²SCAN+rVV10 points that relax a cluster, in the DFT code, 2 runs (51 atoms): 164 to 175 s each on 8 vCPUs (AMD EPYC 9755).", "r²SCAN+rVV10 points that relax a cluster (first steps chosen on PET-OMat-S v1.0.0, corrected to them), in the DFT code (51 atoms): 94 s on 8 vCPUs (Intel Xeon).", "r²SCAN+rVV10 points that relax a cluster, with the search for lower states (first steps chosen on PET-MAD-S v1.6.0, corrected to them), in the DFT code (51 atoms): 257 s on 16 vCPUs (AMD EPYC).", "r²SCAN+rVV10 points that relax a cluster, with the search for lower states, in the DFT code (51 atoms): 556 s on 16 vCPUs (AMD EPYC).", "PBEsol points that relax a cluster, with the search for lower states (first steps chosen on PET-MAD-S v1.6.0, corrected to them), in the DFT code (51 atoms): 175 s on 16 vCPUs (AMD EPYC).", "rev-vdW-DF2 points that relax a cluster, with the search for lower states (first steps chosen on PET-MAD-S v1.6.0, corrected to them), in the DFT code (51 atoms): 264 s on 16 vCPUs (Intel Xeon).", "r²SCAN+rVV10 single points of a cluster lifted off its slab, with the search for lower states, in the DFT code, 2 runs (3 atoms): 87 to 119 s each on 8 vCPUs (AMD EPYC 9755, Intel Xeon).", "PBEsol points that relax a cluster, with the search for lower states, in the DFT code (51 atoms): 121 s on 16 vCPUs (Intel Xeon).", "rev-vdW-DF2 points that relax a cluster, with the search for lower states, in the DFT code (51 atoms): 153 s on 16 vCPUs (AMD EPYC)."]}